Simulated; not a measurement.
{"material": "R-3c MgCO₃(10-14) on C2/m ZnV₂O₆(10-1)", "family": "junctions of semiconductors and insulators", "design": {"substrate": "ZnV2O6", "film": "MgCO3", "fit": 1}, "method": "One abrupt interface between two stoichiometric slabs in vacuum, at 0 K, with the film strained to the substrate. Indices are on the axes of each space group's standard setting. Each crystal was relaxed beforehand in r²SCAN+rVV10 in VASP. The learned potential PET-MAD ranked its faces and endings, and with D3 chose the arrangement, and but for magnetic metals and some other magnets set the film's thinning and inner displacements and each slab's far face, which DFT holds as they are. r²SCAN+rVV10 in our DFT code (PAW, 480 eV, dipole correction) relaxed up to 6 Å on each side of the interface, and the same atoms of each slab alone, for up to three pairs of endings. The values are those of the pair with the highest work of separation less the cost of its two cuts, which is the potential's less what the bare slabs gain in DFT. Band edges are those of the unstrained bulk crystals in HSE06, plus any spin–orbit shift from r²SCAN in VASP, lined up by the atoms' potentials in each slab's middle, and followed to the interface along any field there.", "check_against_measurements": {"summary": "The valence offsets were compared with published measurements on 103 pairs, whatever face was measured, and the conduction offsets on 40, many of them derived from measured gaps. They were 0.91 and 0.93 eV off (root mean square). Half of the valence offsets were within 0.38 eV, but 19 missed by over 1 eV, and the worst by 3.9 eV. Sorted afterwards, those with a face that is said to be made neutral by a partly filled plane, or with a warning of a field, did no better than predicting no change, and those with a gap of over 6 eV were about 1.2 eV off. The work and the dipole are unchecked. About a fifth of the library was added after this comparison: most of its magnets, ordered alloys and semimetals, every crystal of over 24 atoms, and those with Pr, Nd or a noble gas.", "properties": {"valence offset": {"bar": "missed, with a mean error in a change of 0.92 eV, against a bar of 0.35 and 1.76 for predicting no change", "least_change_taken_as_resolved": "0.95 eV"}, "conduction offset": {"bar": "missed, with a mean error in a change of 0.70 eV, against a bar of 0.35 and 1.42 for predicting no change", "least_change_taken_as_resolved": "0.95 eV"}}}, "known_limit": "Our DFT code often warns that a k-mesh, which is shifted off Γ, lacks the crystal's symmetry. For 107 bulk crystals with that warning, the HSE06 gaps were within 0.1 eV of VASP's. Its effect on the slabs is untested.", "warnings": ["Nothing tests how far the two crystals would react in time, or whether this interface could be grown. Other faces, endings or oxygen contents can give very different values."], "substrate": {"formula": "ZnV2O6", "space_group": "C2/m", "lattice_lengths_A": [9.21, 3.495, 6.505], "face": "(10-1)", "cells_in_the_ending": 1, "outer_planes_before_relaxing": "O, O at 0.4 Å, VO at 0.9 Å, ZnV at 1.3 Å", "on_the_relaxed_bare_face": "each element's outermost atom lies at a depth of 0.0 Å for O, 0.7 Å for V and 1.1 Å for Zn", "hse06_gap_eV": 3.58, "r2scan_rvv10_gap_without_spin_orbit_coupling_eV": 2.41, "spin_orbit_coupling_included": true, "bare_ionisation_energy_eV": 8.52, "bare_electron_affinity_eV": 4.94}, "film": {"formula": "MgCO3", "space_group": "R-3c", "lattice_lengths_A": [4.619, 4.619, 14.78], "face": "(10-14)", "cells_in_the_ending": 1, "outer_planes_before_relaxing": "O₂, Mg₂C₂O₂ at 0.8 Å, O₂ at 1.5 Å, O₂ at 2.7 Å", "on_the_relaxed_bare_face": "each element's outermost atom lies at a depth of 0.0 Å for O, 0.7 Å for C and 0.9 Å for Mg", "note": "The lattice lengths are the unstrained crystal's, and the bare levels the strained film's.", "hse06_gap_eV": 7.15, "r2scan_rvv10_gap_without_spin_orbit_coupling_eV": 5.78, "spin_orbit_coupling_included": false, "bare_ionisation_energy_eV": 8.84, "bare_electron_affinity_eV": 1.69}, "fit": "2 cells of MgCO₃(10-14) on 2 of ZnV₂O₆(10-1), with [20-2-1] along [010], in 62.8 Å² and 248 atoms; the film is strained by −2.8% and −3.7% in the plane and +2.7% along its normal", "values": {"valence_offset_eV": -0.21, "conduction_offset_eV": 3.35, "work_of_separation_J_per_m2": 0.44, "shortest_distance_across_A": 2.24, "interface_dipole_eV": 0.1, "alignment": "straddling (type I), with the lower conduction edge in ZnV₂O₆ and the higher valence edge in ZnV₂O₆"}, "standard_errors": {}, "definitions": {"valence_offset_eV": "The film's valence edge less the substrate's.", "conduction_offset_eV": "The film's conduction edge less the substrate's.", "work_of_separation_J_per_m2": "The energy to part the interface into two relaxed slabs, with the film still strained.", "shortest_distance_across_A": "The shortest distance between an atom of the substrate and one of the film.", "interface_dipole_eV": "How far joining raises the film's levels against the substrate's, from where a common vacuum level puts them."}, "search": ["the learned potential PET-MAD, with D3's dispersion, relaxed 32 placings, and has a work of separation of 0.38 J/m² for this one", "ZnV₂O₆ ends, before relaxing and in one cell of its face, in O, O at 0.4 Å, VO at 0.9 Å, ZnV at 1.3 Å", "MgCO₃ ends, before relaxing and in one cell of its face, in O₂, Mg₂C₂O₂ at 0.8 Å, O₂ at 1.5 Å, O₂ at 2.7 Å"], "other_endings": [], "bonding": "shortest distance across 2.24 Å (Mg–O, the film's atom first); contacts within 1.17 times their covalent radii and 0.7 Å of both atoms' shortest: Mg–O 3.2 per nm² at 2.24–2.26 Å, O–V 1.6 per nm² at 2.53 Å", "structure": {"cell_A": [[6.991, 0.0, 0.0], [0.0, 8.976, 0.0], [0.0, 0.0, 50.4]], "symbols": "O O O V Zn V O O O O O O V Zn V O O O O O O V Zn V O O O O O O V Zn V O O O O O O V Zn V O O O O O O V Zn V O O O O O O V Zn V O O O O O O V Zn V O O O O O O V Zn V O O O O O O V Zn V O O O O O O V Zn V O O O O O O V Zn V O O O O O Mg Mg C C O O O O O O Mg Mg C C O O O O O O Mg Mg C C O O O O O O Mg Mg C C O O O O O O Mg Mg C C O O O O O O Mg Mg C C O O O O O O Mg Mg C C O O O O O O Mg Mg C C O O O O O O Mg Mg C C O O O O O O Mg Mg C C O O O O O O Mg Mg C C O O O O O O Mg Mg C C O O O O O O Mg Mg C C O O O O O O Mg Mg C C O O O O", "substrate_atoms": 108, "positions_from_the_learned_potential_A": [[1.78, 5.87, 6.5], [3.49, 3.95, 6.64], [1.8, 8.54, 7.03], [1.63, 3.99, 7.18], [3.49, 1.22, 7.55], [1.78, 7.05, 7.71], [1.76, 2.17, 7.29], [3.52, 6.85, 8.3], [1.65, 4.51, 8.73], [0.01, 0.5, 9.37], [1.76, 7.35, 9.78], [6.97, 2.96, 10.31], [0.0, 7.14, 10.34], [1.75, 4.26, 10.62], [3.49, 1.38, 10.81], [3.49, 5.58, 10.88], [1.75, 1.2, 11.35], [3.5, 8.1, 11.74], [1.75, 3.81, 12.49], [3.5, 1.74, 12.87], [1.75, 6.36, 13.35], [1.75, 1.59, 13.42], [3.5, 7.67, 13.65], [1.75, 4.78, 13.88], [1.75, 0.0, 13.96], [3.5, 4.62, 14.44], [1.75, 2.55, 14.82], [0.0, 7.24, 15.57], [1.75, 5.17, 15.95], [0.0, 0.81, 16.42], [0.0, 5.01, 16.5], [1.75, 2.12, 16.73], [3.5, 8.2, 16.96], [3.5, 3.43, 17.03], [1.75, 8.05, 17.51], [3.5, 5.98, 17.89], [1.75, 1.69, 18.64], [3.49, 8.58, 19.03], [1.74, 4.21, 19.51], [1.74, 8.41, 19.56], [3.5, 5.54, 19.76], [1.76, 2.64, 20.04], [1.7, 6.83, 20.09], [3.51, 2.45, 20.61], [1.74, 0.35, 20.97], [6.84, 5.22, 21.7], [1.79, 2.98, 22.11], [6.71, 7.59, 23.13], [0.07, 2.72, 22.64], [1.42, 8.58, 22.77], [3.33, 5.9, 23.17], [3.77, 1.29, 23.31], [1.49, 5.76, 23.62], [3.48, 3.92, 23.96], [5.28, 5.87, 6.5], [6.99, 3.95, 6.64], [5.3, 8.54, 7.03], [5.12, 3.99, 7.18], [6.99, 1.22, 7.55], [5.27, 7.05, 7.71], [5.26, 2.17, 7.29], [0.02, 6.85, 8.3], [5.14, 4.51, 8.73], [3.51, 0.5, 9.37], [5.25, 7.35, 9.78], [3.48, 2.96, 10.31], [3.5, 7.14, 10.34], [5.25, 4.26, 10.62], [6.99, 1.38, 10.81], [6.99, 5.58, 10.88], [5.24, 1.2, 11.35], [6.99, 8.1, 11.74], [5.24, 3.81, 12.49], [6.99, 1.74, 12.87], [5.24, 6.36, 13.35], [5.24, 1.59, 13.42], [6.99, 7.67, 13.65], [5.24, 4.78, 13.88], [5.24, 0.0, 13.96], [6.99, 4.62, 14.44], [5.24, 2.55, 14.82], [3.5, 7.24, 15.57], [5.24, 5.17, 15.95], [3.5, 0.81, 16.42], [3.5, 5.01, 16.5], [5.24, 2.12, 16.73], [6.99, 8.2, 16.96], [6.99, 3.43, 17.03], [5.24, 8.05, 17.51], [6.99, 5.98, 17.89], [5.24, 1.69, 18.64], [6.98, 8.6, 19.02], [5.24, 4.22, 19.49], [5.24, 8.41, 19.57], [6.99, 5.54, 19.79], [5.25, 2.65, 20.04], [5.24, 6.82, 20.08], [0.02, 2.45, 20.59], [5.25, 0.32, 21.0], [3.37, 5.25, 21.66], [5.28, 3.0, 22.07], [3.17, 7.68, 22.99], [3.58, 2.79, 22.69], [4.99, 8.65, 22.86], [6.83, 5.78, 23.25], [0.2, 1.19, 23.2], [4.96, 5.91, 23.62], [6.93, 3.75, 23.96], [5.04, 2.17, 43.9], [1.54, 0.76, 43.9], [0.58, 8.23, 42.99], [4.08, 8.16, 42.99], [2.31, 1.43, 43.17], [5.81, 1.5, 43.17], [2.31, 2.72, 43.23], [5.8, 0.21, 43.23], [3.13, 0.86, 42.34], [6.63, 2.07, 42.34], [0.86, 8.84, 41.06], [4.36, 3.06, 41.06], [3.39, 1.45, 40.32], [6.88, 1.48, 40.32], [5.15, 8.19, 40.28], [1.65, 8.2, 40.28], [5.15, 0.49, 40.31], [1.65, 2.44, 40.31], [5.93, 3.08, 39.5], [2.44, 8.82, 39.5], [3.67, 2.11, 38.31], [0.21, 0.84, 38.31], [6.2, 8.19, 37.51], [2.71, 8.19, 37.5], [0.97, 1.45, 37.5], [4.45, 1.47, 37.52], [0.94, 2.73, 37.47], [4.48, 0.19, 37.54], [1.76, 0.82, 36.71], [5.2, 2.09, 36.69], [6.49, 8.84, 35.52], [3.04, 3.08, 35.52], [2.04, 1.46, 34.72], [5.54, 1.46, 34.72], [3.8, 8.19, 34.71], [0.29, 8.2, 34.73], [3.77, 0.48, 34.68], [0.32, 2.44, 34.75], [4.58, 3.06, 33.92], [1.04, 8.82, 33.9], [2.33, 2.11, 32.73], [5.87, 0.84, 32.74], [4.87, 8.19, 31.93], [1.38, 8.19, 31.93], [6.63, 1.45, 31.92], [3.12, 1.47, 31.94], [6.6, 2.73, 31.9], [3.15, 0.19, 31.96], [0.42, 0.82, 31.13], [3.87, 2.09, 31.11], [5.13, 8.83, 29.95], [1.65, 3.07, 29.92], [0.68, 1.49, 29.11], [4.17, 1.48, 29.1], [2.43, 8.18, 29.17], [5.92, 8.2, 29.17], [2.42, 0.48, 29.12], [5.92, 2.43, 29.11], [3.18, 3.07, 28.3], [6.7, 8.84, 28.39], [0.84, 1.98, 27.08], [4.4, 0.89, 27.12], [3.51, 3.71, 26.18], [0.05, 3.67, 26.21], [5.2, 1.42, 26.25], [1.69, 1.46, 26.26], [5.25, 2.7, 26.17], [1.73, 0.16, 26.15], [5.91, 0.69, 25.51], [2.42, 2.17, 25.56], [5.04, 6.66, 43.9], [1.54, 5.25, 43.9], [0.58, 3.75, 42.99], [4.08, 3.67, 42.99], [2.31, 5.92, 43.17], [5.81, 5.99, 43.17], [2.31, 7.21, 43.23], [5.8, 4.7, 43.23], [3.13, 5.35, 42.34], [6.63, 6.56, 42.34], [0.86, 4.35, 41.06], [4.36, 7.55, 41.06], [3.39, 5.94, 40.32], [6.88, 5.97, 40.32], [5.15, 3.7, 40.28], [1.65, 3.71, 40.28], [5.15, 4.98, 40.31], [1.65, 6.93, 40.31], [5.93, 7.57, 39.5], [2.44, 4.33, 39.5], [3.67, 6.6, 38.31], [0.21, 5.33, 38.31], [6.2, 3.71, 37.51], [2.71, 3.71, 37.5], [0.97, 5.94, 37.5], [4.45, 5.96, 37.52], [0.94, 7.21, 37.47], [4.48, 4.68, 37.54], [1.76, 5.31, 36.71], [5.2, 6.58, 36.69], [6.49, 4.36, 35.52], [3.04, 7.57, 35.52], [2.04, 5.95, 34.72], [5.54, 5.95, 34.72], [3.8, 3.7, 34.71], [0.29, 3.71, 34.73], [3.77, 4.97, 34.68], [0.32, 6.92, 34.75], [4.58, 7.55, 33.92], [1.04, 4.33, 33.9], [2.33, 6.6, 32.73], [5.87, 5.33, 32.74], [4.87, 3.71, 31.93], [1.38, 3.71, 31.93], [6.63, 5.94, 31.92], [3.12, 5.96, 31.94], [6.6, 7.21, 31.9], [3.15, 4.68, 31.96], [0.42, 5.31, 31.13], [3.87, 6.58, 31.11], [5.16, 4.33, 29.92], [1.64, 7.56, 29.95], [0.69, 5.94, 29.11], [4.2, 5.91, 29.12], [2.43, 3.7, 29.11], [5.94, 3.7, 29.12], [2.44, 4.98, 29.14], [5.92, 6.92, 29.15], [3.25, 7.55, 28.42], [6.73, 4.33, 28.34], [1.04, 6.63, 27.15], [4.5, 5.3, 27.1], [3.49, 8.19, 26.52], [6.97, 8.25, 26.48], [5.32, 5.97, 26.37], [1.84, 5.99, 26.36], [5.25, 7.25, 26.34], [1.78, 4.72, 26.31], [6.22, 5.39, 25.7], [2.68, 6.62, 25.65]], "relaxed_positions_A": [[1.78, 5.87, 6.5], [3.49, 3.95, 6.64], [1.8, 8.54, 7.03], [1.63, 3.99, 7.18], [3.49, 1.22, 7.55], [1.78, 7.05, 7.71], [1.76, 2.17, 7.29], [3.52, 6.85, 8.3], [1.65, 4.51, 8.73], [0.01, 0.5, 9.37], [1.76, 7.35, 9.78], [6.97, 2.96, 10.31], [0.0, 7.14, 10.34], [1.75, 4.26, 10.62], [3.49, 1.38, 10.81], [3.49, 5.58, 10.88], [1.75, 1.2, 11.35], [3.5, 8.1, 11.74], [1.75, 3.81, 12.49], [3.5, 1.74, 12.87], [1.75, 6.36, 13.35], [1.75, 1.59, 13.42], [3.5, 7.67, 13.65], [1.75, 4.78, 13.88], [1.75, 0.0, 13.96], [3.5, 4.62, 14.44], [1.75, 2.55, 14.82], [0.0, 7.24, 15.57], [1.75, 5.17, 15.95], [0.0, 0.81, 16.42], [0.0, 5.01, 16.5], [1.75, 2.12, 16.73], [3.5, 8.2, 16.96], [3.5, 3.43, 17.03], [1.75, 8.05, 17.51], [3.5, 5.98, 17.89], [1.75, 1.69, 18.64], [3.49, 8.58, 19.03], [1.75, 4.23, 19.5], [1.74, 8.42, 19.57], [3.51, 5.56, 19.77], [1.77, 2.66, 20.03], [1.7, 6.84, 20.09], [3.52, 2.48, 20.59], [1.75, 0.36, 20.98], [6.82, 5.25, 21.7], [1.79, 2.99, 22.08], [6.73, 7.61, 23.16], [0.06, 2.74, 22.62], [1.45, 8.63, 22.81], [3.33, 5.92, 23.18], [3.74, 1.3, 23.29], [1.49, 5.76, 23.62], [3.49, 3.92, 23.96], [5.28, 5.87, 6.5], [6.99, 3.95, 6.64], [5.3, 8.54, 7.03], [5.12, 3.99, 7.18], [6.99, 1.22, 7.55], [5.27, 7.05, 7.71], [5.26, 2.17, 7.29], [0.02, 6.85, 8.3], [5.14, 4.51, 8.73], [3.51, 0.5, 9.37], [5.25, 7.35, 9.78], [3.48, 2.96, 10.31], [3.5, 7.14, 10.34], [5.25, 4.26, 10.62], [6.99, 1.38, 10.81], [6.99, 5.58, 10.88], [5.24, 1.2, 11.35], [6.99, 8.1, 11.74], [5.24, 3.81, 12.49], [6.99, 1.74, 12.87], [5.24, 6.36, 13.35], [5.24, 1.59, 13.42], [6.99, 7.67, 13.65], [5.24, 4.78, 13.88], [5.24, 0.0, 13.96], [6.99, 4.62, 14.44], [5.24, 2.55, 14.82], [3.5, 7.24, 15.57], [5.24, 5.17, 15.95], [3.5, 0.81, 16.42], [3.5, 5.01, 16.5], [5.24, 2.12, 16.73], [6.99, 8.2, 16.96], [6.99, 3.43, 17.03], [5.24, 8.05, 17.51], [6.99, 5.98, 17.89], [5.24, 1.69, 18.64], [6.98, 8.6, 19.03], [5.24, 4.24, 19.48], [5.24, 8.42, 19.59], [7.0, 5.56, 19.79], [5.25, 2.67, 20.02], [5.23, 6.83, 20.07], [0.02, 2.49, 20.57], [5.25, 0.32, 21.02], [3.36, 5.27, 21.66], [5.28, 3.02, 22.05], [3.18, 7.69, 23.02], [3.57, 2.82, 22.67], [5.05, 8.74, 22.94], [6.82, 5.81, 23.25], [0.17, 1.19, 23.17], [4.96, 5.9, 23.63], [6.95, 3.74, 23.96], [5.04, 2.14, 43.85], [1.54, 0.73, 43.85], [0.58, 8.21, 42.94], [4.08, 8.13, 42.94], [2.31, 1.4, 43.12], [5.81, 1.47, 43.12], [2.31, 2.7, 43.18], [5.8, 0.18, 43.18], [3.13, 0.83, 42.29], [6.63, 2.04, 42.29], [0.86, 8.81, 41.01], [4.36, 3.03, 41.01], [3.39, 1.42, 40.27], [6.88, 1.45, 40.27], [5.15, 8.16, 40.23], [1.65, 8.17, 40.23], [5.15, 0.46, 40.26], [1.65, 2.41, 40.26], [5.93, 3.05, 39.45], [2.44, 8.79, 39.45], [3.66, 2.08, 38.26], [0.21, 0.81, 38.26], [6.2, 8.17, 37.46], [2.71, 8.17, 37.45], [0.97, 1.43, 37.45], [4.45, 1.44, 37.47], [0.94, 2.7, 37.42], [4.48, 0.16, 37.49], [1.76, 0.79, 36.66], [5.2, 2.06, 36.64], [6.49, 8.81, 35.47], [3.04, 3.05, 35.48], [2.04, 1.43, 34.67], [5.54, 1.43, 34.67], [3.8, 8.16, 34.66], [0.29, 8.17, 34.68], [3.77, 0.45, 34.63], [0.32, 2.41, 34.7], [4.58, 3.03, 33.87], [1.04, 8.79, 33.85], [2.33, 2.08, 32.68], [5.87, 0.81, 32.69], [4.87, 8.17, 31.88], [1.38, 8.17, 31.88], [6.63, 1.43, 31.87], [3.12, 1.44, 31.89], [6.6, 2.7, 31.85], [3.15, 0.16, 31.91], [0.42, 0.79, 31.08], [3.87, 2.06, 31.06], [5.13, 8.8, 29.9], [1.65, 3.04, 29.86], [0.68, 1.45, 29.07], [4.17, 1.45, 29.06], [2.44, 8.16, 29.12], [5.92, 8.17, 29.13], [2.42, 0.46, 29.06], [5.92, 2.4, 29.05], [3.18, 3.04, 28.25], [6.7, 8.81, 28.34], [0.84, 1.92, 27.01], [4.41, 0.85, 27.06], [3.52, 3.67, 26.19], [0.05, 3.64, 26.22], [5.19, 1.38, 26.17], [1.7, 1.42, 26.19], [5.26, 2.66, 26.11], [1.74, 0.12, 26.05], [5.86, 0.62, 25.4], [2.45, 2.14, 25.51], [5.04, 6.63, 43.85], [1.54, 5.22, 43.85], [0.58, 3.72, 42.94], [4.08, 3.64, 42.94], [2.31, 5.89, 43.12], [5.81, 5.96, 43.12], [2.31, 7.18, 43.18], [5.8, 4.67, 43.18], [3.13, 5.32, 42.29], [6.63, 6.53, 42.29], [0.86, 4.33, 41.01], [4.36, 7.52, 41.01], [3.39, 5.91, 40.27], [6.88, 5.94, 40.27], [5.15, 3.67, 40.23], [1.65, 3.68, 40.23], [5.15, 4.95, 40.26], [1.65, 6.9, 40.26], [5.93, 7.54, 39.45], [2.44, 4.31, 39.45], [3.66, 6.57, 38.26], [0.21, 5.3, 38.26], [6.2, 3.68, 37.46], [2.71, 3.68, 37.45], [0.97, 5.91, 37.45], [4.45, 5.93, 37.47], [0.94, 7.19, 37.42], [4.48, 4.65, 37.49], [1.76, 5.28, 36.66], [5.2, 6.55, 36.64], [6.49, 4.33, 35.47], [3.04, 7.54, 35.48], [2.04, 5.92, 34.67], [5.54, 5.92, 34.67], [3.8, 3.67, 34.66], [0.29, 3.69, 34.68], [3.77, 4.94, 34.63], [0.32, 6.9, 34.7], [4.58, 7.52, 33.87], [1.04, 4.31, 33.85], [2.33, 6.57, 32.68], [5.87, 5.3, 32.69], [4.87, 3.68, 31.88], [1.38, 3.68, 31.88], [6.63, 5.91, 31.87], [3.12, 5.93, 31.89], [6.6, 7.19, 31.85], [3.15, 4.65, 31.91], [0.42, 5.28, 31.08], [3.87, 6.55, 31.06], [5.17, 4.3, 29.87], [1.65, 7.53, 29.9], [0.7, 5.92, 29.07], [4.2, 5.88, 29.08], [2.43, 3.67, 29.06], [5.95, 3.67, 29.07], [2.45, 4.95, 29.09], [5.93, 6.89, 29.1], [3.26, 7.51, 28.38], [6.75, 4.29, 28.29], [1.06, 6.62, 27.1], [4.52, 5.26, 27.07], [3.49, 8.16, 26.48], [6.97, 8.23, 26.42], [5.34, 5.94, 26.34], [1.86, 5.96, 26.32], [5.26, 7.22, 26.31], [1.79, 4.68, 26.29], [6.24, 5.37, 25.67], [2.71, 6.58, 25.61]], "largest_force_eV_per_A": 0.184}, "run_times": ["structure search with the learned potential PET-MAD and D3 (248 atoms): 1,029 s on 16 vCPUs (AMD EPYC).", "r²SCAN+rVV10 potentials and edges of a bulk crystal in our DFT code, 2 runs (9 to 10 atoms): 5 to 8 s each on 16 vCPUs (AMD EPYC).", "HSE06 band edges of a bulk crystal in our DFT code, 2 runs (9 to 10 atoms): 7 to 9 s each on 16 vCPUs (AMD EPYC).", "r²SCAN+rVV10 relaxation of a slab in our DFT code, 3 runs (108 to 248 atoms): 70 to 1,998 s each on 16 vCPUs (AMD EPYC, Intel Xeon).", "r²SCAN+rVV10 single point of a slab in our DFT code, 3 runs (108 to 248 atoms): 86 to 380 s each on 16 vCPUs (AMD EPYC, Intel Xeon)."]}